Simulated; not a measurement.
{"property": "how strain changes a point defect's energies", "host": "polar orthorhombic HfO2", "formula": "HfO2", "defect": "Sc on a site of Hf paired with Ta on a site of Hf", "symbol": "Sc_Hf–Ta_Hf", "method": "Plane-wave PAW DFT, in a supercell of 144 sites with one k-point away from Γ, Gaussian smearing of 0.01 eV and no symmetry, at 0 K and without vibrations, dispersion or spin–orbit coupling. Each charge starts from its own lowest site, structure and spin, which a search of many sites, rebonded shapes and random moves had found in r²SCAN and HSE06, without strain and with an older build. HSE06 relaxed the atoms to 0.005 eV/Å without strain, and to 0.01 at each strain of the series. DD-r²SCAN and r²SCAN each moved the atoms again, without strain. Each method has its own lattice and elastic constants, and its cutoff's middle is 510 eV in HSE06, 570 eV in DD-r²SCAN and 570 eV in r²SCAN. DD-r²SCAN is a dielectric-dependent global hybrid on r²SCAN, whose 21.2% of exact exchange is the inverse of r²SCAN's optical permittivity. Each relaxed cell was searched for lower electronic states, with an open shell's net spin held. A strained one starts from the unstrained structure and magnetic order, so another form may come lower under strain. Dipoles come from the stress less the perfect supercell's, averaged over the defect's own symmetry. Charged formation energies have Kumagai and Oba's correction, with r²SCAN's static permittivity and its slope in the strain. Their dipoles take the band edge's own slope, in place of the program's estimated offset.", "known_error": "Against measurements, and as a share of their mean size, HSE06 missed the volumes of 12 dopants in Si, Ge, GaAs and diamond by 20% on average, the pressure shifts of 16 levels in Si, Ge, GaAs and InP by 19%, and the traceless dipoles of 6 defects in Si and diamond by 26%, with every clear sign right. Most of those levels' shifts are largely the band's own. No other host was checked, and so no oxide or nitride.", "definitions": "Strain and stress are positive in tension. The conventional cell's a lies along x and its b in the plane of x and y, and tensors are listed as xx, yy, zz, yz, xz and xy. The elastic dipole is minus the formation energy's slope in the strain, with the atoms' chemical potentials fixed. The relaxation volume is that energy's slope in the pressure, where 1 Å³ is 6.24 meV/GPa. It's the crystal's change of volume at a fixed number of sites. An atom's listed neighbours are only its nearest, and may leave out bonds that are over about a tenth longer. A charged defect's values depend on where its electrons go, and have the Fermi level tied to the valence band's top unless they name the conduction band. Where a strain splits either edge, dipoles and slopes take its mean, while the series takes the highest valence state and the lowest conduction one. Under biaxial strain the crystal is a film on the named plane with a free face, and under uniaxial stress a bar along the named direction with free sides, both by linear elasticity. The values hold only for the printed form and its copies under the host's symmetry. Any form on an unlike site or along an unlike bond wasn't strained, though it can lie close in energy and have slopes of the other sign.", "notes": ["By the search it can also take the charge -8, -6, -5, -4 and -2, at which it wasn't strained.", "All the methods share a supercell and k-point that needn't have the host's symmetry. Where an unpaired electron has nearly equal orbitals to choose from, that can pick one or turn the dipole."], "host_crystal": {"space_group": "Pca2_1", "a_b_c_Å": {"HSE06": [5.245, 5.034, 5.061], "DD-r²SCAN": [5.226, 5.017, 5.043], "r²SCAN": [5.246, 5.03, 5.059]}, "volume_per_atom_Å3": {"HSE06": 11.14, "DD-r²SCAN": 11.02, "r²SCAN": 11.12}, "bulk_modulus_GPa": {"HSE06": 222, "DD-r²SCAN": 235, "r²SCAN": 223}, "elastic_constants_in_HSE06_GPa": {"C11": 384, "C12": 146, "C13": 108, "C22": 425, "C23": 134, "C33": 416, "C44": 100, "C55": 93, "C66": 137}, "band_gap_eV": {"HSE06": 6.09, "DD-r²SCAN": 6.9, "r²SCAN": 4.94}, "gap_under_pressure_meV_per_GPa": {"HSE06": 8.8, "DD-r²SCAN": 11.3, "r²SCAN": 11.1}, "dipole_to_add_per_unit_charge_for_the_conduction_band_in_HSE06_eV": [-0.1, 2.9, 3.4, 0.0, 0.0, 0.0]}, "states": [{"charge": 1, "net_spin_μB": 1, "structure_in_HSE06": {"point_group_within_0.04_Å": "1", "in_words": "One Ta has 1 O at 1.89 Å, 4 O at 2.04 to 2.05 Å and 2 O at 2.20 to 2.21 Å, and lies on a site of Hf, which in the perfect crystal has 7 neighbours at a mean 2.15 Å. One Sc has 7 O at 2.10 to 2.30 Å, and lies 0.15 Å from a site of Hf, which in the perfect crystal has 7 neighbours at a mean 2.15 Å. The largest moments, in μB, are 0.76 on O.", "nearest_atoms_Å": ["Sc 0.20 -1.41 -1.25", "Ta -0.20 1.40 1.25", "O 0.65 -0.16 0.63", "O 1.13 2.36 2.48", "O -1.17 2.71 0.01", "O -0.69 0.45 2.99", "O -1.90 0.47 0.60", "O -1.25 -2.25 0.01", "O 1.24 -2.69 -2.55", "O 1.40 -2.60 0.02", "O 1.84 -0.26 -2.00", "O -0.75 0.35 -2.02", "O 1.35 2.36 0.01", "O -1.43 2.76 2.49", "O -1.43 -2.27 -2.56"]}, "Bader_charges_and_volumes_in_HSE06": "Ta +3.11 e and 8.9 Å³; Sc +2.18 e and 8.2 Å³; the perfect host's Hf +2.78 e and 9.7 Å³; the perfect host's O -1.39 e and 11.9 Å³", "elastic_dipole_eV": {"HSE06": [-3.0, -5.4, -2.2, -1.6, -0.1, -3.1], "DD-r²SCAN": [-3.2, -5.9, -2.4, -1.8, -0.1, -3.4], "r²SCAN": [-4.2, -4.6, -2.0, -1.1, 0.0, -1.9]}, "relaxation_volume_Å3": {"HSE06": -2.5, "DD-r²SCAN": -2.5, "r²SCAN": -2.6}, "relaxation_volume_with_the_Fermi_level_at_the_conduction_band_Å3": {"HSE06": -1.0, "DD-r²SCAN": -0.7, "r²SCAN": -0.8}, "slopes_of_the_formation_energy": {"meV_per_%_of_biaxial_strain": {"(0 0 1)": {"HSE06": 71, "DD-r²SCAN": 76, "r²SCAN": 76}}, "meV_per_%_of_strain_under_uniaxial_stress": {"[1 0 0]": {"HSE06": 10, "DD-r²SCAN": 9, "r²SCAN": 25}}}}, {"charge": 0, "net_spin_μB": 0, "structure_in_HSE06": {"point_group_within_0.1_Å": "1", "in_words": "One Ta has 1 O at 1.89 Å and 6 O at 2.04 to 2.21 Å, and lies on a site of Hf, which in the perfect crystal has 7 neighbours at a mean 2.15 Å. One Sc has 7 O at 2.05 to 2.29 Å, and lies on a site of Hf, which in the perfect crystal has 7 neighbours at a mean 2.15 Å.", "nearest_atoms_Å": ["Sc 0.17 -1.34 -1.27", "Ta -0.17 1.34 1.27", "O 0.69 -0.23 0.66", "O -1.14 2.65 0.04", "O 1.15 2.29 2.50", "O -0.72 0.36 -1.99", "O -1.87 0.40 0.62", "O -0.66 0.38 3.01", "O -1.23 -2.30 0.01", "O 1.92 -0.33 -1.99", "O 1.25 -2.73 -2.54", "O 1.38 2.29 0.03", "O -1.40 2.69 2.51", "O 1.41 -2.65 0.03", "O -1.43 -2.37 -2.55"]}, "Bader_charges_and_volumes_in_HSE06": "Ta +3.10 e and 8.9 Å³; Sc +2.19 e and 8.3 Å³", "elastic_dipole_eV": {"HSE06": [-3.6, -5.0, -3.8, -0.6, 0.6, -0.4], "DD-r²SCAN": [-4.0, -5.1, -3.9, -0.6, 0.6, -0.4], "r²SCAN": [-3.5, -4.5, -3.5, -0.6, 0.5, -0.4]}, "relaxation_volume_Å3": {"HSE06": -2.9, "DD-r²SCAN": -2.9, "r²SCAN": -2.7}, "slopes_of_the_formation_energy": {"meV_per_%_of_biaxial_strain": {"(0 0 1)": {"HSE06": 63, "DD-r²SCAN": 67, "r²SCAN": 59}}, "meV_per_%_of_strain_under_uniaxial_stress": {"[1 0 0]": {"HSE06": 15, "DD-r²SCAN": 18, "r²SCAN": 15}}}}, {"charge": -1, "net_spin_μB": 1, "structure_in_HSE06": {"point_group_within_0.04_Å": "1", "in_words": "One Ta has 7 O at 1.98 to 2.32 Å, and lies on a site of Hf, which in the perfect crystal has 7 neighbours at a mean 2.15 Å. One Sc has 7 O at 2.12 to 2.33 Å, and lies on a site of Hf, which in the perfect crystal has 7 neighbours at a mean 2.15 Å. The largest moments, in μB, are 0.72 on Ta.", "nearest_atoms_Å": ["Ta -0.20 1.33 -1.25", "Sc 0.20 -1.33 1.25", "O -0.69 0.41 0.43", "O 0.71 -0.29 -2.06", "O -1.18 2.67 -2.55", "O -1.88 0.32 -2.08", "O 1.23 2.33 -0.03", "O -1.22 -2.32 2.49", "O 1.95 -0.33 0.50", "O 0.73 -0.32 3.08", "O 1.26 -2.72 -0.06", "O 1.42 -2.71 2.50", "O -1.38 2.78 -0.02", "O 1.42 2.34 -2.57", "O -1.42 -2.35 -0.07"]}, "Bader_charges_and_volumes_in_HSE06": "Ta +2.67 e and 10.4 Å³; Sc +2.19 e and 8.3 Å³", "elastic_dipole_eV": {"HSE06": [-3.5, 1.2, 1.0, 0.7, 1.0, 0.5], "DD-r²SCAN": [-3.2, 1.7, 1.5, 0.8, 1.0, 0.4], "r²SCAN": [-3.2, 1.6, 1.4, 0.7, 1.0, 0.6]}, "relaxation_volume_Å3": {"HSE06": -0.4, "DD-r²SCAN": -0.1, "r²SCAN": -0.1}, "relaxation_volume_with_the_Fermi_level_at_the_conduction_band_Å3": {"HSE06": -1.8, "DD-r²SCAN": -1.9, "r²SCAN": -1.9}, "slopes_of_the_formation_energy": {"meV_per_%_of_biaxial_strain": {"(0 0 1)": {"HSE06": 28, "DD-r²SCAN": 24, "r²SCAN": 23}}, "meV_per_%_of_strain_under_uniaxial_stress": {"[1 0 0]": {"HSE06": 40, "DD-r²SCAN": 40, "r²SCAN": 39}}}}], "levels": [{"transition": "(+1/0)", "notes": ["In r²SCAN it lies outside the gap."], "above_the_valence_band_eV": {"HSE06": 0.58, "DD-r²SCAN": 1.02, "r²SCAN": -0.05}, "growth_of_its_distance_from_the_valence_band_meV_per_GPa": {"HSE06": -3, "DD-r²SCAN": -2, "r²SCAN": -1}, "growth_of_its_distance_from_the_conduction_band_meV_per_GPa": {"HSE06": 12, "DD-r²SCAN": 14, "r²SCAN": 12}}, {"transition": "(0/-1)", "notes": ["These charges' lowest forms are different centres, on unlike sites, along unlike axes or with their parts exchanged. So this level and its shifts hold only if the defect can move from one to the other."], "above_the_valence_band_eV": {"HSE06": 4.83, "DD-r²SCAN": 5.22, "r²SCAN": 4.11}, "growth_of_its_distance_from_the_valence_band_meV_per_GPa": {"HSE06": 16, "DD-r²SCAN": 18, "r²SCAN": 16}, "growth_of_its_distance_from_the_conduction_band_meV_per_GPa": {"HSE06": -7, "DD-r²SCAN": -7, "r²SCAN": -5}}], "agreement_of_the_methods": "Each of the defect's volumes and slopes has 3 methods. Of the 13 that aren't close to zero, they agree on every sign, and their range is a median 12% of the largest size. They agree on the order of the charges' volumes.", "series_in_HSE06": {"hydrostatic_pressure": {"volume_change_%": [-1.5, 0.0, 1.5], "pressure_GPa": [3.48, 0.0, -3.15], "band_gap_eV": [6.121, 6.085, 6.062], "charge_+1": {"change_in_formation_energy_meV": [-58, 0, 42], "the_same_at_the_conduction_band_meV": [-22, 0, 18], "mean_distance_from_Ta_to_its_5_nearest_O_Å": [2.012, 2.014, 2.015], "mean_distance_from_Sc_to_its_7_nearest_O_Å": [2.152, 2.165, 2.178]}, "charge_0": {"change_in_formation_energy_meV": [-66, 0, 55], "mean_distance_from_Ta_to_its_5_nearest_O_Å": [2.012, 2.013, 2.013], "mean_distance_from_Sc_to_its_7_nearest_O_Å": [2.172, 2.185, 2.198]}, "charge_-1": {"change_in_formation_energy_meV": [-9, 0, 8], "mean_distance_from_Ta_to_its_5_nearest_O_Å": [2.07, 2.074, 2.078], "mean_distance_from_Sc_to_its_7_nearest_O_Å": [2.169, 2.182, 2.196]}, "(+1/0)_above_the_valence_band_eV": [0.571, 0.58, 0.593], "(0/-1)_between_different_centres_above_the_valence_band_eV": [4.891, 4.834, 4.787]}, "biaxial_strain_on_(0 0 1)": {"strain_%": [-2.0, -1.0, 0.0, 1.0, 2.0], "stress_GPa": [-10.51, -5.04, 0.0, 4.52, 8.34], "volume_change_per_unit_strain": 1.42, "band_gap_eV": [6.093, 6.098, 6.085, 6.081, 6.102], "rise_of_the_valence_top_beyond_its_mean_slope_meV": [17, -2, 0, -3, -18], "charge_+1": {"change_in_formation_energy_meV": [-163, -83, 0, 55, 68], "the_same_at_the_conduction_band_meV": [-156, -71, 0, 51, 85], "mean_distance_from_Ta_to_its_5_nearest_O_Å": [2.012, 2.014, 2.014, 2.012, 2.006], "mean_distance_from_Sc_to_its_7_nearest_O_Å": [2.144, 2.154, 2.165, 2.176, 2.188]}, "charge_0": {"change_in_formation_energy_meV": [-160, -72, 0, 52, 75], "mean_distance_from_Ta_to_its_5_nearest_O_Å": [2.011, 2.013, 2.013, 2.011, 2.005], "mean_distance_from_Sc_to_its_7_nearest_O_Å": [2.163, 2.174, 2.185, 2.197, 2.209]}, "charge_-1": {"change_in_formation_energy_meV": [-104, -34, 0, 22, 28], "mean_distance_from_Ta_to_its_5_nearest_O_Å": [2.066, 2.071, 2.074, 2.076, 2.072], "mean_distance_from_Sc_to_its_7_nearest_O_Å": [2.158, 2.17, 2.182, 2.195, 2.207]}, "(+1/0)_above_the_valence_band_eV": [0.583, 0.59, 0.58, 0.577, 0.587], "(0/-1)_between_different_centres_above_the_valence_band_eV": [4.891, 4.873, 4.834, 4.804, 4.787]}, "uniaxial_stress_along_[1 0 0]": {"strain_%": [-1.0, 0.0, 1.0], "stress_GPa": [-3.36, 0.0, 3.11], "volume_change_per_unit_strain": 0.54, "band_gap_eV": [6.071, 6.085, 6.102], "charge_+1": {"change_in_formation_energy_meV": [-16, 0, 3], "the_same_at_the_conduction_band_meV": [-31, 0, 20], "mean_distance_from_Ta_to_its_5_nearest_O_Å": [2.016, 2.014, 2.012], "mean_distance_from_Sc_to_its_7_nearest_O_Å": [2.161, 2.165, 2.169]}, "charge_0": {"change_in_formation_energy_meV": [-19, 0, 11], "mean_distance_from_Ta_to_its_5_nearest_O_Å": [2.015, 2.013, 2.011], "mean_distance_from_Sc_to_its_7_nearest_O_Å": [2.181, 2.185, 2.189]}, "charge_-1": {"change_in_formation_energy_meV": [-43, 0, 37], "mean_distance_from_Ta_to_its_5_nearest_O_Å": [2.074, 2.074, 2.074], "mean_distance_from_Sc_to_its_7_nearest_O_Å": [2.177, 2.182, 2.187]}, "(+1/0)_above_the_valence_band_eV": [0.577, 0.58, 0.587], "(0/-1)_between_different_centres_above_the_valence_band_eV": [4.81, 4.834, 4.861]}}, "run_times": ["HSE06 relaxation and search for lower states of the perfect supercell, in the DFT code (144 atoms): 43 s on one H200.", "HSE06 relaxation and search for lower states, in the DFT code, 3 runs (144 atoms): 44 to 61 s each on one H100.", "HSE06 relaxations and searches for lower states under strain of the perfect supercell, in the DFT code, 3 runs (144 atoms): 71 to 142 s each on one H200.", "HSE06 relaxations and searches for lower states under strain, in the DFT code, 3 runs (144 atoms): 315 to 390 s each on one H100.", "DD-r²SCAN relaxation and search for lower states of the perfect supercell, in the DFT code (144 atoms): 57 s on one H100.", "DD-r²SCAN relaxation and search for lower states, in the DFT code, 3 runs (144 atoms): 57 to 84 s each on one H100.", "r²SCAN relaxation and search for lower states of the perfect supercell, in the DFT code (144 atoms): 171 s on 16 vCPUs (AMD EPYC).", "r²SCAN relaxation and search for lower states, in the DFT code, 3 runs (144 atoms): 396 to 466 s each on 16 vCPUs (AMD EPYC 9755, Intel Xeon Platinum 8488C)."]}